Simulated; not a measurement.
{"property": "ideal tensile strength", "host": "NbN", "host_structure": "rock-salt", "load": "tension along [1 0 0]", "series": ["Ideal strengths of rock-salt NbN", "The ideal strength of rock-salt crystals in tension along [1 0 0]"], "definition": "The crystal is stretched along [1 0 0], which is z, with its atoms and the other five stresses relaxed. The x axis is along [0 1 0]. The ideal strength is the first peak of the true stress against the engineering strain, along a path that keeps the cell's periodicity and the symmetry that the load leaves. It is an upper bound for a crystal with no defects, and real ones usually fail far below it.", "method": "r²SCAN, PBEsol and RPBE each relaxed the crystal and followed its own path, in VASP 6.6.1 (a patched build), in a cell of 2 atoms with 6,859 k-points and Methfessel–Paxton smearing of 0.2 eV. All values are from plane waves to 600 eV and the PAW datasets Nb_sv_GW and N_GW_new. Stresses were corrected for the basis's Pulay stress. An optimiser of ours relaxed whatever the load's symmetry leaves free, until what was left should change the stress by about 1% or 0.02 GPa, though a point, even the peak, can be some 6% high where the crystal is about to give way. The highest point was then nudged, within that symmetry, and relaxed again more tightly. A fall of under 2% or 0.12 GPa isn't counted as a peak. The peak is the highest calculated point, so its strain can be off by half a step, and its stress can be about 2% low. The runs had no spin, and at the highest stress a start from parallel moments found no lower state. There is no spin–orbit coupling, zero-point motion or temperature.", "known_errors": "On the cases calculated so far, the main method missed its check against published measurements, most of them taken from abstracts or at second hand: the limit in tension should be at least the strength of the best whiskers, nanowires and sheets, and was 2.4 times that at the median of 31 axes. But it was over 10% below in 5, mostly fcc metals along [1 1 0], whose measurements are themselves doubtful. Over all, the order was right in 84% of the pairs whose measurements differ by over 30%. In a sample of cases, a finer k-mesh with less smearing moved most peaks by under 1%, but several metals' by up to 7%. Where a curve pauses, the mesh can also decide whether that pause counts as the first peak, and so change the value severalfold. Single points in a second code, our DFT code, on the same structures gave most peak stresses within 2%, and all over 1 GPa within 6%. A metal's first slope is less certain than its peak. ", "doubts": ["Some of these results are doubtful; see the notes after them."], "peak_stress_GPa": {"r2SCAN": 30.3, "PBEsol": 31.9, "RPBE": 25.3}, "agreement": "The methods span 6.6 GPa, or 23% of their mean size.", "strain_at_the_peak_percent": {"r2SCAN": 12.5, "PBEsol": 12.5, "RPBE": 12.5}, "how_the_path_ends": {"r2SCAN, PBEsol and RPBE": "The stress passes through a smooth peak."}, "earlier_instability": "Whether a distortion that the path forbids sets in earlier wasn't tested.", "peak_stress_over_modulus_under_this_load_r2SCAN": 0.047, "unstrained_crystal": {"space_group": "Fm-3m (225)", "conventional_cell_to_which_the_indices_refer": {"r2SCAN": {"a_ang": 4.411}, "PBEsol": {"a_ang": 4.381}, "RPBE": {"a_ang": 4.442}}, "modulus_under_this_load_from_the_elastic_constants_r2SCAN_GPa": 649, "the_same_from_a_parabola_through_the_path's_first_three_points_r2SCAN_GPa": 647, "structure_r2SCAN": {"cell_ang": [[2.206, 2.206, 0.0], [0.0, 2.206, 2.206], [2.206, 0.0, 2.206]], "atoms_ang": ["Nb 0.000 0.000 0.000", "N 2.206 2.206 2.206"]}}, "path_r2SCAN": {"columns": ["strain_percent", "stress_GPa", "energy_meV_per_atom", "volume_change_percent", "strain_along_x_percent", "strain_along_y_percent", "the_Nb–N_bond_that_stretches_most_ang"], "rows": ["0.0 | 0.0 | 0.0 | 0.0 | 0.0 | 0.0 | 2.206", "1.0 | 6.02 | 2.1 | 0.7 | -0.2 | -0.2 | 2.228", "2.5 | 13.4 | 11.9 | 1.6 | -0.4 | -0.4 | 2.261", "5.0 | 22.1 | 41.7 | 3.2 | -0.9 | -0.9 | 2.316", "7.5 | 26.8 | 82.3 | 4.7 | -1.3 | -1.3 | 2.371", "10.0 | 29.6 | 128.4 | 6.3 | -1.7 | -1.7 | 2.426", "12.5 | 30.3 | 176.9 | 7.9 | -2.1 | -2.1 | 2.481", "15.0 | 29.6 | 225.0 | 9.4 | -2.5 | -2.5 | 2.536"]}, "path_PBEsol_strain_percent_and_stress_GPa": "0.0 0.02; 1.0 6.45; 2.5 14.2; 5.0 23.3; 7.5 28.3; 10.0 31.1; 12.5 31.9; 15.0 31.2", "path_RPBE_strain_percent_and_stress_GPa": "0.0 0.0; 1.0 5.4; 2.5 11.8; 5.0 19.1; 7.5 22.9; 10.0 25.0; 12.5 25.3; 15.0 24.6", "at_the_highest_stress_r2SCAN": {"space_group": "I4/mmm (139)", "stresses_xx_yy_zz_yz_xz_xy_GPa_tension_positive": [-0.02, -0.02, 30.3, 0.0, 0.0, 0.0], "bonds_in_the_cell_with_their_lengths_unstrained_and_here_ang": ["2 Nb–N: 2.21 to 2.48", "4 Nb–N: 2.21 to 2.16"], "structure": {"cell_ang": [[2.16, 2.16, 0.0], [0.0, 2.16, 2.481], [2.16, 0.0, 2.481]], "atoms_ang": ["Nb 0.000 0.000 0.000", "N 2.160 2.160 2.481"]}}, "notes_on_the_results": {"doubts": ["In r²SCAN this structure is unstable, or nearly so, even with no load: its lowest phonon is 10.63i THz at q = (1, 0, 0), and its stiffness's least eigenvalue 65 GPa. So the values are those of a crystal that may distort only as far as its cell and symmetry allow."]}, "run_times": ["r²SCAN relaxation of the crystal, in VASP (2 atoms): 236 s on 16 vCPUs (AMD EPYC).", "r²SCAN relaxations along the path, in VASP (2 atoms): 421 s on 16 vCPUs (AMD EPYC).", "r²SCAN single point at the peak, and a trial of moments, in VASP (2 atoms): 91 s on 16 vCPUs (AMD EPYC).", "r²SCAN phonons and stiffness of the unstrained crystal, in VASP (32 atoms): 1,717 s on 32 vCPUs (AMD EPYC).", "PBEsol relaxation of the crystal, in VASP (2 atoms): 28 s on 16 vCPUs (Intel Xeon).", "PBEsol relaxations along the path, in VASP (2 atoms): 250 s on 16 vCPUs (AMD EPYC).", "RPBE relaxation of the crystal, in VASP (2 atoms): 28 s on 16 vCPUs (AMD EPYC).", "RPBE relaxations along the path, in VASP (2 atoms): 204 s on 16 vCPUs (AMD EPYC)."]}